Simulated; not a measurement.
{"property": "cleavage with guests", "host": "Al", "host_structure": "fcc", "plane": "(1 1 1)", "guest": "Rh on Al sites", "coverage": "3.63 per nm², which is 1 in 4 of the plane's own cells", "series": ["The cleavage of fcc Al on (1 1 1), with guests on Al sites, 1 in 4 cells", "The cleavage of fcc Al on (1 1 1), with Rh on Al sites"], "definition": "The guests lie in an ordered sheet at the cut. The work of separation is the energy to part the crystal at a cut, per unit area, and so is the sum of the two new faces' energies. The rigid one moves the two sides apart with no atom relaxed, and the traction is its slope with the opening. The relaxed work's change for each guest is the guest's energy on the new face less that in the crystal, which is the segregation energy in Rice and Wang's theory of embrittlement. A negative one weakens the crystal. The number of guests is fixed, as in a fast fracture, and every cell is neutral. The relaxed work takes them from their lowest form in the crystal to their lowest on a face, and the rigid one parts the crystal as it has relaxed around them. The rigid values are those of one cut. The cut one layer further along, or one that leaves the guests on the other half, can be weaker. Other defects of the same atoms in the crystal, such as an interstitial guest beside a vacancy, weren't searched, and may be lower. The z axis is the plane's normal, so a slab's upper face is (1 1 1).", "method": "r²SCAN in VASP 6.6.1 (a patched build), on 28 sites that are 16.1 Å thick, in a cell of 5.64 × 5.64 Å at 60°, with about 12.5 Å of vacuum once they're apart. The learned potential PET-MAD ranked the plane's cuts, of which r²SCAN's lowest was taken, and searched the clean faces for a reconstruction in this cell. It then relaxed the guest from the faces' outermost Al sites, and from each sort of Al site in the crystal, in 22 relaxations. r²SCAN relaxed the lowest forms, and every value and structure here is DFT's. In the crystal the plane's lattice and the cell's lean were held, and its height relaxed on the coarser mesh, so the traction at no opening isn't quite zero. Moments were tried with the guest in the crystal and on a face. Proposed forms in which a layer peels off, or a whole dense plane of a clean face slides onto other sites, were left out, since in a metastable crystal they begin another phase. The slab's middle, with 4 of its atoms, was held as in the crystal. The rest was relaxed on 48 k-points, and the energy is on 121 k-points, with Methfessel–Paxton smearing of 0.4 eV and, where its faces differ, a dipole correction. A relaxation had that only if the slab has a gap and its two vacuum levels differ by over 1 eV. The closed cell has the same points in the plane, and its cut was opened by lengthening its third vector, with fewer points along that as it opens, which can move the curve's tail by up to 3% of the work. All values are from plane waves to 600 eV and the PAW datasets Al and Rh_sv_GW. Stresses were corrected for the basis's Pulay stress. The clean cells were run without spin. PBEsol, RPBE and r²SCAN+rVV10 repeated the key energies, and the traction at r²SCAN's peak, as single points on its structures, strained to their own lattices, but for r²SCAN+rVV10, which is on r²SCAN's. The other functionals had the starting moments of r²SCAN's magnetic states, and tried no others. Bader's charges are from critic2. Neighbours are listed out to 3.44 Å, or to 1.22 times the nearest one's distance if that is more, and gaps are those on the k-mesh. There is no spin–orbit coupling, zero-point motion or temperature.", "known_errors": "On the cases calculated so far, the main method missed its check against published measurements, most of them taken from abstracts or at second hand: against solutes' measured enthalpies of segregation to elements' surfaces, the sign was right in 63 of 69. The size was off by 85% (0.33 eV) at the median of 30, and typically 1.7 times the measured one, and the order was right in 87% of the pairs whose measurements differ by over 30%. In a few tests, a finer k-mesh, a thicker slab or single points in a second code, our DFT code, moved a guest's change in the relaxed work by about 0.01 eV, or under 1% of its cell's work. A harder search of 9 random cases moved none by over 0.01 eV. Those forms are included, but a face, or a guest on a site, may have a lower one too. The changes in the rigid work and the traction depend far more on the guest's form, and on how it lies to the cut: with N in AlN, two equally low forms give the first as 0.0 and −1.0 eV. ", "change_in_the_relaxed_work_eV_per_guest": {"r2SCAN": 0.09, "PBEsol": 0.19, "RPBE": 0.1, "r2SCAN+rVV10": 0.14}, "agreement_on_that_change": "The methods agree on the sign. They span 0.1 eV, or 77% of their mean size.", "change_in_the_relaxed_work_percent": {"r2SCAN": 2.8, "PBEsol": 5.5, "RPBE": 3.8, "r2SCAN+rVV10": 3.6}, "change_in_the_rigid_work_eV_per_guest": {"r2SCAN": 0.37, "PBEsol": 0.49, "RPBE": 0.36, "r2SCAN+rVV10": 0.42}, "change_in_the_peak_traction_percent": {"r2SCAN": 14.8, "PBEsol": 20.7, "RPBE": 17.3, "r2SCAN+rVV10": 15.0}, "agreement_on_the_traction's_change": "The methods agree on the sign. They span 5.9 percentage points, or 35% of their mean size.", "relaxed_work_of_separation_J_per_m2": {"with_guests": {"r2SCAN": 1.943, "PBEsol": 2.06, "RPBE": 1.572, "r2SCAN+rVV10": 2.28}, "clean": {"r2SCAN": 1.89, "PBEsol": 1.954, "RPBE": 1.514, "r2SCAN+rVV10": 2.2}}, "peak_traction_GPa": {"with_guests": {"r2SCAN": 15.6, "PBEsol": 14.7, "RPBE": 12.7, "r2SCAN+rVV10": 16.1}, "clean": {"r2SCAN": 13.6, "PBEsol": 12.1, "RPBE": 10.8, "r2SCAN+rVV10": 14.0}}, "cut": {"bonds_broken_in_the_cell": "12 Al–Al of 2.82 Å", "outermost_atoms": "4 Al on both faces", "gap_between_its_atomic_planes_ang": 2.3}, "perfect_crystal_r2SCAN": {"space_group": "Fm-3m (225)", "conventional_cell_to_which_the_indices_refer": {"a_ang": 3.988}, "atoms": [{"element": "Al", "neighbours_ang": "12 Al at 2.820", "bader_charge_e": 0.0}]}, "guest_in_the_crystal_r2SCAN": {"distance_from_the_cut's_middle_ang": 1.1, "neighbours_ang": "6 Al at 2.731, 6 Al at 2.820", "bader_charge_e": -2.46, "expansion_along_the_normal_on_the_coarser_mesh_ang": -0.15, "that_on_the_finer_mesh_estimated_from_its_remaining_stress_ang": -0.12, "starts_on_the_coarser_mesh": [{"start": "one of the search's", "ended": "as the one given"}], "structure": {"cell_ang": [[5.64, 0.0, 0.0], [2.82, 4.884, 0.0], [-2.82, -1.628, 15.966]], "atoms_ang": ["Al 1.410 0.814 1.144", "Al 2.827 1.632 3.377", "Al 4.230 2.442 5.690", "Al 5.637 3.255 7.990", "Al 7.050 4.070 10.291", "Al 8.470 4.890 12.624", "Al 2.830 3.251 1.061", "Al 4.230 4.063 3.377", "Al 5.637 4.886 5.695", "Al 7.050 5.702 7.990", "Al 8.467 6.509 10.308", "Al 9.870 7.315 12.624", "Al 11.280 8.141 14.825", "Al 4.230 0.826 1.061", "Al 5.633 1.632 3.377", "Al 7.050 2.439 5.695", "Al 8.463 3.255 7.990", "Al 9.870 4.078 10.308", "Al 11.270 4.890 12.624", "Al 12.690 5.699 14.825", "Al 5.630 3.251 1.061", "Al 7.050 4.070 3.394", "Al 8.463 4.886 5.695", "Al 9.870 5.699 7.995", "Al 11.273 6.509 10.308", "Al 12.690 7.327 12.541", "Al 14.100 8.141 14.825", "Rh 9.870 5.699 14.825"]}}, "guest_on_a_face_r2SCAN": {"face": "upper", "height_over_the_host's_outermost_atom_ang": -0.31, "neighbours_ang": "3 Al at 2.546, 6 Al at 2.837", "bader_charge_e": -2.29, "work_function_eV": {"upper_face": 4.22, "lower_face": 4.04}, "starts_on_the_coarser_mesh": [{"start": "one of the search's", "ended": "as the one given"}], "structure": {"cell_ang": [[5.64, 0.0, 0.0], [2.82, 4.884, 0.0], [0.0, 0.0, 26.3]], "atoms_ang": ["Al 1.409 0.813 6.211", "Al 2.821 1.628 8.532", "Al 4.230 2.442 10.835", "Al 5.640 3.256 13.158", "Al 7.050 4.070 15.451", "Al 8.460 4.884 17.778", "Al 2.820 3.254 6.212", "Al 4.231 4.069 8.532", "Al 5.640 4.884 10.842", "Al 7.050 5.698 13.158", "Al 8.468 6.507 15.467", "Al 9.871 7.328 17.776", "Al 11.300 8.129 20.038", "Al 4.229 0.814 6.212", "Al 5.640 1.628 8.532", "Al 7.050 2.441 10.842", "Al 8.460 3.256 13.158", "Al 9.870 4.079 15.467", "Al 11.282 4.883 17.776", "Al 12.691 5.720 20.038", "Al 5.638 3.254 6.212", "Al 7.051 4.070 8.530", "Al 8.461 4.884 10.842", "Al 9.870 5.698 13.158", "Al 11.272 6.507 15.466", "Al 12.691 7.326 17.683", "Al 14.081 8.129 20.038", "Rh 9.875 5.700 19.732"]}}, "clean_slab_r2SCAN": {"work_function_eV": 4.08, "largest_move_from_the_crystal's_sites_ang": 0.04}, "rigid_opening_with_guests_r2SCAN": {"columns": ["opening_ang", "energy_J_per_m2", "traction_GPa"], "rows": ["0 | 0.0 | -0.29", "0.25 | 0.182 | 12.7", "0.45 | 0.473 | 15.6", "0.49 | 0.536 | 15.6", "0.65 | 0.781 | 14.8", "0.9 | 1.114 | 11.6", "1.4 | 1.552 | 6.43", "2.2 | 1.889 | 2.63", "apart | 2.105 | –"]}, "rigid_opening_clean_r2SCAN": {"columns": ["opening_ang", "energy_J_per_m2", "traction_GPa"], "rows": ["0 | 0.0 | 0.33", "0.25 | 0.172 | 11.3", "0.45 | 0.427 | 13.6", "0.65 | 0.695 | 12.9", "0.9 | 0.986 | 10.3", "1.4 | 1.387 | 5.84", "2.2 | 1.692 | 2.41", "apart | 1.893 | –"]}, "run_times": ["r²SCAN relaxation of the crystal, in VASP (1 atoms): 97 s on 16 vCPUs (AMD EPYC).", "a search of cuts and their faces on the learned potential PET-MAD (7 atoms): 77 s on 16 vCPUs (AMD EPYC).", "r²SCAN relaxation of a slab, in VASP (7 atoms): 46 s on 16 vCPUs (AMD EPYC).", "r²SCAN relaxation of a slab, from a shake, in VASP (7 atoms): 198 s on 16 vCPUs (AMD EPYC).", "a search of faces in a wider cell on the learned potential PET-MAD (28 atoms): 206 s on 16 vCPUs (AMD EPYC).", "r²SCAN relaxation of a slab, in VASP, 2 runs (28 atoms): 111 to 702 s each on 32 vCPUs (AMD EPYC, Intel Xeon).", "r²SCAN relaxation of a slab, from a shake, in VASP (28 atoms): 769 s on 32 vCPUs (AMD EPYC).", "a search of a guest's sites on the learned potential PET-MAD (28 atoms): 77 s on 16 vCPUs (AMD EPYC).", "r²SCAN single point of the closed cell, in VASP, 3 runs (28 atoms): 97 to 452 s each on 32 vCPUs (AMD EPYC, Intel Xeon).", "r²SCAN single point of a slab, in VASP, 4 runs (28 atoms): 180 to 829 s each on 32 vCPUs (AMD EPYC).", "r²SCAN single point of a partly opened cut, in VASP, 13 runs (28 atoms): 197 to 504 s each on 32 vCPUs (AMD EPYC, Intel Xeon).", "PBEsol relaxation of the crystal, in VASP (1 atoms): 20 s on 16 vCPUs (AMD EPYC).", "PBEsol single point of the closed cell, in VASP, 2 runs (28 atoms): 140 to 165 s each on 32 vCPUs (AMD EPYC, Intel Xeon).", "PBEsol single point of a slab, in VASP, 4 runs (28 atoms): 73 to 305 s each on 32 vCPUs (AMD EPYC, Intel Xeon).", "PBEsol single point of a partly opened cut, in VASP, 2 runs (28 atoms): 100 to 358 s each on 32 vCPUs (AMD EPYC).", "RPBE relaxation of the crystal, in VASP (1 atoms): 23 s on 16 vCPUs (AMD EPYC).", "RPBE single point of the closed cell, in VASP, 2 runs (28 atoms): 101 to 184 s each on 32 vCPUs (AMD EPYC).", "RPBE single point of a slab, in VASP, 4 runs (28 atoms): 60 to 282 s each on 32 vCPUs (AMD EPYC).", "RPBE single point of a partly opened cut, in VASP, 2 runs (28 atoms): 137 to 231 s each on 32 vCPUs (AMD EPYC).", "r²SCAN+rVV10 single point of the closed cell, in VASP, 2 runs (28 atoms): 144 to 345 s each on 32 vCPUs (Intel Xeon).", "r²SCAN+rVV10 single point of a slab, in VASP, 4 runs (28 atoms): 183 to 857 s each on 32 vCPUs (AMD EPYC).", "r²SCAN+rVV10 single point of a partly opened cut, in VASP, 2 runs (28 atoms): 360 to 382 s each on 32 vCPUs (AMD EPYC).", "r²SCAN trial of moments, in VASP, 2 runs (28 atoms): 325 to 651 s each on 32 vCPUs (AMD EPYC, Intel Xeon).", "r²SCAN relaxation of the crystal with its guest, in VASP (28 atoms): 244 s on 32 vCPUs (AMD EPYC)."]}